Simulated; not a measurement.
{"property": "nucleation of a metal on a surface: a small cluster, flat against heaped", "metal": "Mg", "atoms": 5, "substrate": "bare TiC(100)", "series": ["Mg clusters on bare TiC(100), by the number of atoms", "Clusters of 5 atoms on bare TiC(100), by the metal", "Clusters of 5 Mg atoms, by the substrate"], "slab": "The slab was cut from the bulk crystal, with 4 atomic layers. The lowest 2 are held at the bulk's places. Its cell has 104 atoms. ", "method": "Plane-wave PAW DFT, with a dipole correction, a 3×3 k-mesh and 0.15 eV of Gaussian smearing, from which the energies are extrapolated to none. r²SCAN+rVV10 (cutoff 450 eV) chose the structures. RPBE (420 eV) and PBEsol (420 eV) relaxed those again wherever they give a value, with no wider search. All are on r²SCAN+rVV10's lattice. In the DFT code each final energy had a search for lower electronic states with collinear spins, which doesn't try every magnetic order. There is no spin–orbit, zero-point or thermal term, and no vibrations were calculated. The free atom is in each method's lowest state, which needn't be the real atom's.", "search": "The learned potentials PET-MAD-S v1.6.0 and PET-OMat-S v1.0.0 (with D3) and a third one relaxed 470 random, grown and altered starts, and any that split or came within 4.3 Å of its periodic image was dropped. r²SCAN+rVV10 at 450 eV on a 2×2 k-mesh shifted off Γ began to relax 19 of their low structures, and went on with 8, of which 4 had the full settings. A potential also chose some of the relaxations' steps, but every structure here ends on DFT's own forces (at most 0.06 eV/Å, or 0.08 in the other relaxed methods).", "definitions": "A cluster is heaped if an atom sits on top of others, or stands over 1.2 Å above one and clearly further from the slab, so an upright one counts. Any other is called flat, and can be tilted, puckered or even three-dimensional. Either may be a saddle. One under which a bond of the slab has parted counts apart, as reacted. Reactions, alloying and defects weren't searched for. But for their difference, the energies are of the lower of flat and heaped, and a positive binding is a gain.", "known_errors": "This method missed our own marks against measurements. In r²SCAN+rVV10, dimers' binding on metals had a median error of 47% (0.09 eV; always guessing the measured median gives 34%), too strong in 6 of 14, with the right sign in 10 of 11 changes over 0.1 eV. Lone atoms' binding, nearly all on metals, had a median error of 26% (0.53 eV; always guessing the measured median gives 15%), too strong in 21 of 26, with the right sign in 48 of 62 changes over 0.1 eV. Whether the flat cluster of six is the lower gave the observed wetting in 50 of 59 pairs, and wrongly said 'wets' in 9 and 'does not wet' in 0, while guessing that metals alone are wetted gets 50. No nitride, silica or passivated face was among these. A search of twice the effort from another seed, on 25 random pairs of this sort, ended over 0.1 eV lower for 8 of 129 structures and as much higher for 1 (by at most 1.2 eV, or 11% of that one's binding against free atoms). It found 6 forms that the first hadn't, and missed 3. With a denser mesh (and a metal one layer thicker) or a wider sheet, the binding per atom of 12 clusters of four against free atoms moved by at most 0.09 eV (2%). Heaped less flat moved by at most 0.11 eV (10% of its mean size), but for one case whose new search missed the lowest heap, by 2.0 eV.", "doubts": ["Some of these results are doubtful; see the notes after them."], "energies_eV": {"heaped less flat, for the whole cluster (positive if flat is lower)": {"r²SCAN+rVV10": 0.29, "RPBE": 0.12, "PBEsol": 0.24}, "binding per atom, against lone adatoms": {"r²SCAN+rVV10": 0.51, "RPBE": 0.58, "PBEsol": 0.61}, "binding of the last atom, against a lone adatom": {"r²SCAN+rVV10": 0.63, "RPBE": 0.57, "PBEsol": 0.66}, "energy per atom over the bulk metal": {"r²SCAN+rVV10": 0.14, "RPBE": 0.29, "PBEsol": 0.13}, "binding per atom, against free atoms": {"r²SCAN+rVV10": 1.67, "RPBE": 1.04, "PBEsol": 1.59}, "binding against two clusters, of 3 and 2 atoms": {"r²SCAN+rVV10": 0.85, "RPBE": 0.83, "PBEsol": 0.92}}, "agreement_on_the_sign": {"heaped less flat, for the whole cluster (positive if flat is lower)": "all 3 methods agree", "binding per atom, against lone adatoms": "all 3 methods agree"}, "structures_in_r²SCAN+rVV10": {"surface_cell_ang": [[11.02, 0.0], [0.0, 11.02]], "flat": {"shape": "planar", "raised_atoms": 0, "distances_between_neighbours_ang": [2.86, 2.87, 2.94, 2.95, 3.33, 3.37, 3.51], "each_atom's_nearest_in_the_slab_ang": ["C 2.31", "C 2.17", "C 2.19", "C 2.16", "C 2.22"], "heights_over_the_clean_slab's_highest_atom_but_H_ang": [2.29, 2.21, 2.2, 2.18, 2.19], "largest_move_of_a_slab_atom_but_H_ang": 0.11, "atoms'_Hirshfeld_moments_muB": [0.1, 0.3, 0.1, 0.0, 0.0], "moment_of_the_cell_muB": 1.1, "work_function_eV": 3.44, "binding_within_the_cluster_lifted_off_and_frozen_eV": 1.13, "binding_of_that_frozen_cluster_to_the_slab_eV": 7.24, "distance_to_its_periodic_image_ang": 5.4, "atoms_from_its_middle_ang": ["Mg 0.75 0.16 0.07", "Mg -0.44 3.31 -0.01", "Mg -2.03 0.84 -0.01", "Mg 2.61 -2.02 -0.03", "Mg -0.89 -2.29 -0.02"], "nearest_slab_atoms_ang": ["C 3.06 -2.16 -2.14", "C -0.34 3.81 -2.12", "C -2.09 1.26 -2.16", "C -1.21 -3.00 -2.10", "C 0.50 -0.43 -2.15", "Ti -1.66 -0.86 -2.33", "Ti 0.09 1.68 -2.34", "Ti 0.92 -2.59 -2.33", "Ti 2.64 0.01 -2.32", "Ti -2.52 3.38 -2.30", "Ti -4.21 0.83 -2.34", "Ti 3.47 -4.28 -2.33", "C 2.20 2.11 -2.21", "Ti 1.79 4.23 -2.33"]}, "heaped": {"shape": "three-dimensional", "raised_atoms": 1, "distances_between_neighbours_ang": [2.86, 2.86, 2.86, 2.86, 3.48, 3.48, 3.48, 3.48], "each_atom's_nearest_in_the_slab_ang": ["C 2.15", "C 2.15", "C 2.15", "C 2.15", "C 3.49"], "heights_over_the_clean_slab's_highest_atom_but_H_ang": [2.14, 2.14, 2.14, 2.14, 3.6], "largest_move_of_a_slab_atom_but_H_ang": 0.11, "atoms'_Hirshfeld_moments_muB": [0.0, 0.0, 0.0, 0.0, 0.0], "moment_of_the_cell_muB": 0.0, "work_function_eV": 2.94, "binding_within_the_cluster_lifted_off_and_frozen_eV": 1.32, "binding_of_that_frozen_cluster_to_the_slab_eV": 6.76, "distance_to_its_periodic_image_ang": 7.4, "atoms_from_its_middle_ang": ["Mg 1.37 2.05 -0.29", "Mg -2.05 1.37 -0.29", "Mg -1.37 -2.04 -0.29", "Mg 2.04 -1.37 -0.29", "Mg 0.00 0.00 1.17"], "nearest_slab_atoms_ang": ["C 1.71 2.56 -2.35", "C -2.56 1.71 -2.35", "C 2.56 -1.71 -2.35", "C -1.71 -2.56 -2.35", "Ti -2.15 -0.43 -2.57", "Ti 0.43 -2.15 -2.57", "Ti -0.43 2.15 -2.57", "Ti 2.15 0.43 -2.57", "C 0.00 0.00 -2.32"]}}, "lone_adatom": {"binding_against_the_free_atom_eV": {"r²SCAN+rVV10": 1.17, "RPBE": 0.46, "PBEsol": 0.98}, "in_r²SCAN+rVV10": {"each_atom's_nearest_in_the_slab_ang": ["C 2.14"], "heights_over_the_clean_slab's_highest_atom_but_H_ang": [2.23], "largest_move_of_a_slab_atom_but_H_ang": 0.09, "bader_charge_e": 0.84, "atoms'_Hirshfeld_moments_muB": [0.7], "moment_of_the_cell_muB": 1.0, "work_function_eV": 4.09}}, "free_atom's_unpaired_electrons": {"r²SCAN+rVV10": 0.0, "RPBE": 0.0, "PBEsol": 0.0}, "bulk_metal_cohesive_energy_eV": {"r²SCAN+rVV10": 1.82, "RPBE": 1.33, "PBEsol": 1.72}, "clean_slab_in_r²SCAN+rVV10": {"work_function_eV": 4.5}, "other_runs": "Those of the lone adatom, the clean slab and the other references are in this pair's record of two atoms, and each smaller cluster's in its own.", "notes_on_the_results": {"doubts": ["With 5 Mg a learned potential gave a lower structure that came too near its periodic image, such as an endless chain, so a larger cell may hold a lower and longer shape."]}, "run_times": ["relaxations with a learned potential, and not DFT, 5 runs (109 atoms): 1 to 25 s each on one shared H100.", "search for a cluster's structures on the learned potential PET-MAD-S v1.6.0 (109 atoms): 391 s on 8 vCPUs (Intel Xeon).", "search for a cluster's structures on the learned potential PET-OMat-S v1.0.0 (109 atoms): 271 s on 8 vCPUs (Intel Xeon).", "r²SCAN+rVV10 points of a first look at a cluster, in the DFT code, 9 runs (109 atoms): 10 to 11 s each on one H100.", "r²SCAN+rVV10 points of a first look at a cluster (first steps chosen on PET-OMat-S v1.0.0, corrected to them), in the DFT code, 7 runs (109 atoms): 17 to 25 s each on one H100.", "r²SCAN+rVV10 points of a first look at a cluster (first steps chosen on PET-MAD-S v1.6.0, corrected to them), in the DFT code, 3 runs (109 atoms): 19 to 23 s each on one H100.", "r²SCAN+rVV10 points that relax a cluster, with the search for lower states (first steps chosen on PET-MAD-S v1.6.0, corrected to them), in the DFT code (109 atoms): 78 s on one H100.", "r²SCAN+rVV10 points that relax a cluster, with the search for lower states (first steps chosen on PET-OMat-S v1.0.0, corrected to them), in the DFT code, 2 runs (109 atoms): 44 to 91 s each on one H100.", "r²SCAN+rVV10 points that relax a cluster, with the search for lower states, in the DFT code (109 atoms): 42 s on one H100.", "RPBE points that relax a cluster, with the search for lower states (first steps chosen on PET-OMat-S v1.0.0, corrected to them), in the DFT code, 2 runs (109 atoms): 32 to 73 s each on one H100.", "PBEsol points that relax a cluster, with the search for lower states (first steps chosen on PET-OMat-S v1.0.0, corrected to them), in the DFT code, 2 runs (109 atoms): 34 to 65 s each on one H100.", "r²SCAN+rVV10 single points of a cluster lifted off its slab, with the search for lower states, in the DFT code, 2 runs (5 atoms): 10 to 17 s each on one H100."]}